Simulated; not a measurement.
{"material": "Pcca BiGaO₃(100) on Fd-3m C(100)", "family": "junctions of semiconductors and insulators", "design": {"substrate": "C", "film": "BiGaO3", "fit": 1}, "method": "One abrupt interface between two stoichiometric slabs in vacuum, at 0 K, with the film strained to the substrate. Indices are on the axes of each space group's standard setting. Each crystal was relaxed beforehand in r²SCAN+rVV10 in VASP. The learned potential PET-MAD ranked its faces and endings, and with D3 chose the arrangement, and but for magnetic metals and some other magnets set the film's thinning and inner displacements and each slab's far face, which DFT holds as they are. r²SCAN+rVV10 in our DFT code (PAW, 480 eV, dipole correction) relaxed up to 6 Å on each side of the interface, and the same atoms of each slab alone, for up to three pairs of endings. The values are those of the pair with the highest work of separation less the cost of its two cuts, which is the potential's less what the bare slabs gain in DFT. A further search with PET-MAD and D3 then tried the film's other turns and mirror images, with the endings that had ranked first. The best placing of each was relaxed in the same way. They're ranked against single points of the first search's leading pair on that build. Another orientation is ranked by its joined cell's energy, as far as that holds with and without the change in the bare film's. A lead of under 0.05 J/m² counts as a tie, or under 0.2 where a cell has rearranged. Band edges are those of the unstrained bulk crystals in HSE06, plus any spin–orbit shift, lined up by the atoms' potentials in each slab's middle, and followed to the interface along any field there. The spin–orbit shifts of BiGaO₃ are HSE06's own, on that build. They're how far the whole zone's edges move, against the mean potential, when the coupling is turned on.", "check_against_measurements": {"summary": "The valence offsets were compared with published measurements on 103 pairs, whatever face was measured, and the conduction offsets on 40, many of them derived from measured gaps. They were 0.91 and 0.93 eV off (root mean square). Half of the valence offsets were within 0.38 eV, but 19 missed by over 1 eV, and the worst by 3.9 eV. Sorted afterwards, those with a face that is said to be made neutral by a partly filled plane, or with a warning of a field, did no better than predicting no change, and those with a gap of over 6 eV were about 1.2 eV off. The work and the dipole are unchecked. About a fifth of the library was added after this comparison: most of its magnets, ordered alloys and semimetals, every crystal of over 24 atoms, and those with Pr, Nd or a noble gas.", "properties": {"valence offset": {"bar": "missed, with a mean error in a change of 0.92 eV, against a bar of 0.35 and 1.76 for predicting no change", "least_change_taken_as_resolved": "0.95 eV"}, "conduction offset": {"bar": "missed, with a mean error in a change of 0.70 eV, against a bar of 0.35 and 1.42 for predicting no change", "least_change_taken_as_resolved": "0.95 eV"}}}, "known_limit": "Our DFT code often warns that a k-mesh, which is shifted off Γ, lacks the crystal's symmetry. For 107 bulk crystals with that warning, the HSE06 gaps were within 0.1 eV of VASP's. Its effect on the slabs is untested.", "warnings": ["Nothing tests how far the two crystals would react in time, or whether this interface could be grown. Other faces, endings or oxygen contents can give very different values."], "caution": "Some of these results are doubtful; see the notes after them.", "substrate": {"formula": "C", "space_group": "Fd-3m", "lattice_lengths_A": [3.559, 3.559, 3.559], "face": "(100)", "cells_in_the_ending": 1, "outer_planes_before_relaxing": "C, C at 0.9 Å, C at 1.8 Å, C at 2.7 Å", "hse06_gap_eV": 5.3, "r2scan_rvv10_gap_without_spin_orbit_coupling_eV": 4.33, "spin_orbit_coupling_included": false, "bare_ionisation_energy_eV": 6.68, "bare_electron_affinity_eV": 1.38}, "film": {"formula": "BiGaO3", "space_group": "Pcca", "lattice_lengths_A": [5.413, 5.143, 9.878], "face": "(100)", "cells_in_the_ending": 1, "outer_planes_before_relaxing": "O, O₂ at 0.5 Å, Bi₂Ga₂ at 1.4 Å, O₂ at 2.2 Å (the cut goes through a plane of O₂, and leaves it partly filled, with O)", "on_the_relaxed_bare_face": "each element's outermost atom lies at a depth of 0.0 Å for Bi, 0.1 Å for O and 1.3 Å for Ga", "note": "The lattice lengths are the unstrained crystal's, and the bare levels the strained film's.", "hse06_gap_eV": 2.87, "r2scan_rvv10_gap_without_spin_orbit_coupling_eV": 2.34, "spin_orbit_coupling_included": true, "bare_ionisation_energy_eV": 6.06, "bare_electron_affinity_eV": 3.19}, "fit": "1 cell of BiGaO₃(100) on 8 of C(100), with [010] along [01-1], in 50.7 Å² and 214 atoms; the film is strained by +1.9% and −2.1% in the plane and +0.5% along its normal", "values": {"valence_offset_eV": -0.89, "conduction_offset_eV": -3.33, "work_of_separation_J_per_m2": 2.27, "shortest_distance_across_A": 1.35, "interface_dipole_eV": -1.52, "alignment": "staggered (type II), with the lower conduction edge in BiGaO₃ and the higher valence edge in C"}, "standard_errors": {"work_of_separation_J_per_m2": 0.03, "valence_offset_eV": 0.35, "conduction_offset_eV": 0.35, "interface_dipole_eV": 0.34, "shortest_distance_across_A": 0.03}, "definitions": {"valence_offset_eV": "The film's valence edge less the substrate's.", "conduction_offset_eV": "The film's conduction edge less the substrate's.", "work_of_separation_J_per_m2": "The energy to part the interface into two relaxed slabs, with the film still strained.", "shortest_distance_across_A": "The shortest distance between an atom of the substrate and one of the film.", "interface_dipole_eV": "How far joining raises the film's levels against the substrate's, from where a common vacuum level puts them.", "standard_errors": "Rough allowances for tied endings, a field in a slab, charge in r²SCAN's bands or a semimetal's gap on the k-mesh. They aren't statistical, and leave out the method's own error."}, "search": ["the learned potential PET-MAD, with D3's dispersion, relaxed 32 placings in its first search and 32 more in its further one, and has a work of separation of 2.00 J/m² for the reported placing", "C ends, before relaxing and in one cell of its face, in C, C at 0.9 Å, C at 1.8 Å, C at 2.7 Å", "BiGaO₃ ends, before relaxing and in one cell of its face, in O, O₂ at 0.5 Å, Bi₂Ga₂ at 1.4 Å, O₂ at 2.2 Å (the cut goes through a plane of O₂, and leaves it partly filled, with O)", "the far face of C, away from the interface, is capped with hydrogen, which the count of atoms includes"], "other_endings": ["in the same functional, on the earlier build, with the film's [010] along the substrate's [011], which ranks 0.05 J/m² behind: valence offset −1.60 eV, conduction offset −4.03 eV, dipole −2.20 eV and work of separation 2.22 J/m², with O–C nearest across (its joined cell's furthest atom, of O, moved 0.98 Å; less sure, for states deep in a bare slab's gap and a rearranged bare slab)"], "bonding": "shortest distance across 1.35 Å (O–C, the film's atom first); contacts within 1.17 times their covalent radii and 0.7 Å of both atoms' shortest: O–C 5.9 per nm² at 1.35–1.42 Å, Ga–C 2.0 per nm² at 2.06 Å, Bi–C 3.9 per nm² at 2.31–2.34 Å", "structure": {"cell_A": [[0.0, 5.033, 0.0], [-10.066, 0.0, 0.0], [0.0, 0.0, 48.0]], "symbols": "C C C C C C C C C C C C C C C C H H C C C C C C C C C C C C C C C C H H C C C C C C C C C C C C C C C C H H C C C C C C C C C C C C C C C C H H C C C C C C C C C C C C C C C C H H C C C C C C C C C C C C C C C C H H C C C C C C C C C C C C C C C C H H C C C C C C C C C C C C C C C C H H O O O Bi Bi Ga Ga O O O O O O Bi Bi Ga Ga O O O O O O Bi Bi Ga Ga O O O O O O Bi Bi Ga Ga O O O O O O Bi Bi Ga Ga O O O O O O Bi Bi Ga Ga O O O O O O Bi Bi Ga Ga O O O", "substrate_atoms": 144, "positions_from_the_learned_potential_A": [[-7.4, 1.26, 8.06], [-7.55, 0.0, 8.89], [-6.29, 0.0, 9.79], [-6.29, 1.26, 10.67], [-7.55, 1.26, 11.56], [-7.55, -0.0, 12.45], [-6.29, -0.0, 13.34], [-6.29, 1.26, 14.23], [-7.55, 1.26, 15.12], [-7.55, -0.0, 16.01], [-6.29, -0.0, 16.9], [-6.29, 1.26, 17.78], [-7.54, 1.26, 18.72], [-7.55, 0.01, 19.66], [-6.19, 5.01, 20.47], [-5.8, 1.24, 21.26], [-7.8, 1.26, 7.04], [-6.39, 1.26, 7.8], [-7.4, 3.78, 8.06], [-7.55, 2.52, 8.89], [-6.29, 2.52, 9.79], [-6.29, 3.77, 10.67], [-7.55, 3.77, 11.56], [-7.55, 2.52, 12.45], [-6.29, 2.52, 13.34], [-6.29, 3.77, 14.23], [-7.55, 3.77, 15.12], [-7.55, 2.52, 16.01], [-6.29, 2.52, 16.9], [-6.3, 3.77, 17.78], [-7.56, 3.78, 18.72], [-7.55, 2.51, 19.65], [-6.18, 2.49, 20.44], [-5.82, 3.72, 21.27], [-7.8, 3.78, 7.04], [-6.39, 3.77, 7.8], [-4.88, 1.26, 8.06], [-5.04, 0.0, 8.89], [-3.78, 0.0, 9.79], [-3.77, 1.26, 10.67], [-5.03, 1.26, 11.56], [-5.03, -0.0, 12.45], [-3.77, -0.0, 13.34], [-3.77, 1.26, 14.23], [-5.03, 1.26, 15.12], [-5.03, -0.0, 16.01], [-3.77, -0.0, 16.9], [-3.77, 1.26, 17.79], [-5.03, 1.25, 18.63], [-5.03, 5.01, 19.47], [-3.86, 0.0, 20.48], [-4.21, 1.25, 21.25], [-5.28, 1.26, 7.04], [-3.88, 1.26, 7.8], [-4.88, 3.78, 8.06], [-5.04, 2.52, 8.89], [-3.78, 2.52, 9.79], [-3.77, 3.77, 10.67], [-5.03, 3.77, 11.56], [-5.03, 2.52, 12.45], [-3.77, 2.52, 13.34], [-3.77, 3.77, 14.23], [-5.03, 3.77, 15.12], [-5.03, 2.52, 16.01], [-3.77, 2.52, 16.9], [-3.77, 3.77, 17.78], [-5.03, 3.76, 18.62], [-5.03, 2.51, 19.46], [-3.86, 2.51, 20.48], [-4.21, 3.77, 21.29], [-5.28, 3.78, 7.04], [-3.88, 3.77, 7.8], [-2.37, 1.26, 8.06], [-2.52, 0.0, 8.89], [-1.26, 0.0, 9.79], [-1.26, 1.26, 10.67], [-2.52, 1.26, 11.56], [-2.52, -0.0, 12.45], [-1.26, -0.0, 13.34], [-1.26, 1.26, 14.23], [-2.52, 1.26, 15.12], [-2.52, -0.0, 16.01], [-1.26, -0.0, 16.9], [-1.27, 1.26, 17.78], [-2.52, 1.26, 18.72], [-2.51, 0.0, 19.65], [-1.16, 0.02, 20.44], [-0.77, 1.27, 21.26], [-2.76, 1.26, 7.04], [-1.36, 1.26, 7.8], [-2.37, 3.78, 8.06], [-2.52, 2.52, 8.89], [-1.26, 2.52, 9.79], [-1.26, 3.77, 10.67], [-2.52, 3.77, 11.56], [-2.52, 2.52, 12.45], [-1.26, 2.52, 13.34], [-1.26, 3.77, 14.23], [-2.52, 3.77, 15.12], [-2.52, 2.52, 16.01], [-1.26, 2.52, 16.9], [-1.27, 3.78, 17.78], [-2.52, 3.78, 18.72], [-2.52, 2.51, 19.65], [-1.16, 2.53, 20.45], [-0.83, 3.8, 21.27], [-2.76, 3.78, 7.04], [-1.36, 3.77, 7.8], [-9.92, 1.26, 8.06], [-0.01, 0.0, 8.89], [-8.81, 0.0, 9.79], [-8.81, 1.26, 10.67], [-0.0, 1.26, 11.56], [0.0, 0.0, 12.45], [-8.81, -0.0, 13.34], [-8.81, 1.26, 14.23], [0.0, 1.26, 15.12], [0.0, 0.0, 16.01], [-8.81, -0.0, 16.9], [-8.8, 1.26, 17.79], [-0.0, 1.27, 18.62], [-10.07, 0.0, 19.46], [-8.9, 0.02, 20.46], [-9.29, 1.26, 21.22], [-0.25, 1.26, 7.04], [-8.91, 1.26, 7.8], [-9.92, 3.78, 8.06], [-0.01, 2.52, 8.89], [-8.81, 2.52, 9.79], [-8.81, 3.77, 10.67], [-0.0, 3.77, 11.56], [0.0, 2.52, 12.45], [-8.81, 2.52, 13.34], [-8.81, 3.77, 14.23], [0.0, 3.77, 15.12], [0.0, 2.52, 16.01], [-8.81, 2.52, 16.9], [-8.8, 3.78, 17.78], [-0.0, 3.78, 18.61], [-0.01, 2.54, 19.46], [-8.9, 2.51, 20.47], [-9.26, 3.79, 21.28], [-0.25, 3.78, 7.04], [-8.91, 3.77, 7.8], [-7.84, 4.64, 40.48], [-0.25, 2.8, 40.7], [-5.05, 4.57, 40.84], [-1.73, 1.66, 39.91], [-6.47, 1.0, 40.96], [-5.08, 3.74, 39.23], [-9.29, 3.92, 39.71], [-0.39, 0.26, 39.15], [-5.54, 1.96, 39.21], [-3.53, 4.22, 38.37], [-8.77, 3.1, 38.13], [-1.48, 2.34, 37.91], [-6.22, 4.59, 37.95], [-9.82, 1.17, 37.13], [-4.85, 1.03, 37.13], [-7.41, 3.57, 36.99], [-2.4, 3.67, 37.02], [-1.43, 5.03, 36.27], [-6.56, 2.07, 36.35], [-3.4, 2.89, 35.66], [-8.27, 4.37, 35.56], [-0.33, 2.28, 35.17], [-5.36, 4.98, 35.17], [-1.97, 1.11, 34.32], [-7.0, 1.11, 34.32], [-4.44, 3.63, 34.32], [-9.47, 3.63, 34.32], [-0.33, 4.98, 33.48], [-5.36, 2.28, 33.48], [-3.35, 4.33, 32.96], [-8.39, 2.93, 32.96], [-1.34, 2.28, 32.45], [-6.38, 4.98, 32.45], [-9.77, 1.11, 31.6], [-4.74, 1.11, 31.6], [-7.3, 3.63, 31.6], [-2.27, 3.63, 31.6], [-1.34, 4.98, 30.76], [-6.38, 2.28, 30.76], [-3.35, 2.93, 30.24], [-8.39, 4.33, 30.24], [-0.33, 2.28, 29.73], [-5.36, 4.98, 29.73], [-1.97, 1.11, 28.88], [-7.0, 1.11, 28.88], [-4.44, 3.63, 28.88], [-9.47, 3.63, 28.88], [-0.33, 4.98, 28.04], [-5.36, 2.28, 28.04], [-3.36, 4.3, 27.48], [-8.26, 2.93, 27.66], [-1.56, 2.09, 26.85], [-6.38, 0.06, 26.92], [-9.75, 1.04, 26.15], [-4.76, 1.24, 26.08], [-7.29, 3.66, 26.24], [-2.35, 3.58, 26.1], [-1.14, 4.65, 25.19], [-6.31, 2.49, 25.23], [-3.4, 3.03, 24.6], [-8.61, 4.31, 25.13], [-0.31, 1.93, 24.22], [-5.17, 0.4, 24.09], [-2.11, 1.17, 23.21], [-7.04, 1.38, 23.24], [-4.42, 3.91, 23.33], [-9.96, 3.7, 23.96], [-1.36, 3.86, 22.56], [-6.24, 3.57, 22.62], [-8.77, 3.82, 22.55]], "relaxed_positions_A": [[-7.4, 1.26, 8.06], [-7.55, 0.0, 8.89], [-6.29, 0.0, 9.79], [-6.29, 1.26, 10.67], [-7.55, 1.26, 11.56], [-7.55, 0.0, 12.45], [-6.29, 0.0, 13.34], [-6.29, 1.26, 14.23], [-7.55, 1.26, 15.12], [-7.55, 0.0, 16.01], [-6.29, 0.0, 16.9], [-6.3, 1.26, 17.79], [-7.55, 1.26, 18.73], [-7.55, 0.0, 19.67], [-6.2, 5.01, 20.5], [-5.8, 1.24, 21.29], [-7.8, 1.26, 7.04], [-6.39, 1.26, 7.8], [-7.4, 3.78, 8.06], [-7.55, 2.52, 8.89], [-6.29, 2.52, 9.79], [-6.29, 3.77, 10.67], [-7.55, 3.77, 11.56], [-7.55, 2.52, 12.45], [-6.29, 2.52, 13.34], [-6.29, 3.77, 14.23], [-7.55, 3.77, 15.12], [-7.55, 2.52, 16.01], [-6.29, 2.52, 16.9], [-6.3, 3.77, 17.79], [-7.55, 3.77, 18.74], [-7.54, 2.51, 19.67], [-6.18, 2.49, 20.46], [-5.83, 3.72, 21.29], [-7.8, 3.78, 7.04], [-6.39, 3.77, 7.8], [-4.88, 1.26, 8.06], [-5.04, 0.0, 8.89], [-3.78, 0.0, 9.79], [-3.77, 1.26, 10.67], [-5.03, 1.26, 11.56], [-5.03, 0.0, 12.45], [-3.77, 0.0, 13.34], [-3.77, 1.26, 14.23], [-5.03, 1.26, 15.12], [-5.03, 0.0, 16.01], [-3.77, 0.0, 16.9], [-3.77, 1.26, 17.79], [-5.03, 1.25, 18.64], [-5.03, 5.02, 19.49], [-3.85, -0.0, 20.49], [-4.2, 1.26, 21.27], [-5.28, 1.26, 7.04], [-3.88, 1.26, 7.8], [-4.88, 3.78, 8.06], [-5.04, 2.52, 8.89], [-3.78, 2.52, 9.79], [-3.77, 3.77, 10.67], [-5.03, 3.77, 11.56], [-5.03, 2.52, 12.45], [-3.77, 2.52, 13.34], [-3.77, 3.77, 14.23], [-5.03, 3.77, 15.12], [-5.03, 2.52, 16.01], [-3.77, 2.52, 16.9], [-3.77, 3.77, 17.79], [-5.03, 3.77, 18.63], [-5.02, 2.51, 19.48], [-3.85, 2.52, 20.49], [-4.21, 3.78, 21.31], [-5.28, 3.78, 7.04], [-3.88, 3.77, 7.8], [-2.37, 1.26, 8.06], [-2.52, 0.0, 8.89], [-1.26, 0.0, 9.79], [-1.26, 1.26, 10.67], [-2.52, 1.26, 11.56], [-2.52, 0.0, 12.45], [-1.26, 0.0, 13.34], [-1.26, 1.26, 14.23], [-2.52, 1.26, 15.12], [-2.52, 0.0, 16.01], [-1.26, 0.0, 16.9], [-1.27, 1.26, 17.78], [-2.52, 1.26, 18.73], [-2.52, 0.0, 19.66], [-1.18, 0.0, 20.45], [-0.78, 1.27, 21.25], [-2.76, 1.26, 7.04], [-1.36, 1.26, 7.8], [-2.37, 3.78, 8.06], [-2.52, 2.52, 8.89], [-1.26, 2.52, 9.79], [-1.26, 3.77, 10.67], [-2.52, 3.77, 11.56], [-2.52, 2.52, 12.45], [-1.26, 2.52, 13.34], [-1.26, 3.77, 14.23], [-2.52, 3.77, 15.12], [-2.52, 2.52, 16.01], [-1.26, 2.52, 16.9], [-1.27, 3.78, 17.78], [-2.52, 3.78, 18.73], [-2.52, 2.52, 19.66], [-1.18, 2.53, 20.46], [-0.85, 3.79, 21.28], [-2.76, 3.78, 7.04], [-1.36, 3.77, 7.8], [-9.92, 1.26, 8.06], [-0.01, 0.0, 8.89], [-8.81, 0.0, 9.79], [-8.81, 1.26, 10.67], [-0.0, 1.26, 11.56], [0.0, 0.0, 12.45], [-8.81, 0.0, 13.34], [-8.81, 1.26, 14.23], [0.0, 1.26, 15.12], [0.0, 0.0, 16.01], [-8.81, 0.0, 16.9], [-8.8, 1.26, 17.79], [-0.0, 1.26, 18.62], [-10.08, -0.0, 19.46], [-8.89, 0.01, 20.47], [-9.34, 1.27, 21.16], [-0.25, 1.26, 7.04], [-8.91, 1.26, 7.8], [-9.92, 3.78, 8.06], [-0.01, 2.52, 8.89], [-8.81, 2.52, 9.79], [-8.81, 3.77, 10.67], [-0.0, 3.77, 11.56], [0.0, 2.52, 12.45], [-8.81, 2.52, 13.34], [-8.81, 3.77, 14.23], [0.0, 3.77, 15.12], [0.0, 2.52, 16.01], [-8.81, 2.52, 16.9], [-8.79, 3.78, 17.78], [0.01, 3.78, 18.61], [-0.01, 2.54, 19.46], [-8.89, 2.53, 20.49], [-9.27, 3.8, 21.31], [-0.25, 3.78, 7.04], [-8.91, 3.77, 7.8], [-7.88, 4.66, 40.49], [-0.28, 2.83, 40.71], [-5.09, 4.6, 40.86], [-1.76, 1.68, 39.92], [-6.5, 1.02, 40.98], [-5.12, 3.77, 39.25], [-9.33, 3.95, 39.72], [-0.43, 0.28, 39.16], [-5.57, 1.99, 39.23], [-3.56, 4.24, 38.38], [-8.8, 3.12, 38.14], [-1.51, 2.36, 37.93], [-6.25, 4.61, 37.97], [-9.86, 1.2, 37.15], [-4.89, 1.06, 37.14], [-7.45, 3.6, 37.01], [-2.43, 3.7, 37.04], [-1.47, 5.05, 36.28], [-6.6, 2.1, 36.36], [-3.43, 2.91, 35.68], [-8.31, 4.39, 35.57], [-0.37, 2.31, 35.19], [-5.4, 5.01, 35.19], [-2.0, 1.14, 34.34], [-7.03, 1.14, 34.34], [-4.48, 3.66, 34.34], [-9.51, 3.66, 34.34], [-0.37, 5.01, 33.49], [-5.4, 2.31, 33.49], [-3.39, 4.35, 32.98], [-8.42, 2.96, 32.98], [-1.38, 2.31, 32.47], [-6.41, 5.01, 32.46], [-9.81, 1.14, 31.62], [-4.78, 1.14, 31.62], [-7.34, 3.66, 31.62], [-2.3, 3.66, 31.62], [-1.38, 5.01, 30.77], [-6.41, 2.31, 30.77], [-3.39, 2.96, 30.26], [-8.42, 4.35, 30.26], [-0.37, 2.31, 29.74], [-5.4, 5.01, 29.74], [-2.0, 1.14, 28.9], [-7.03, 1.14, 28.9], [-4.48, 3.66, 28.9], [-9.51, 3.66, 28.9], [-0.37, 5.01, 28.05], [-5.4, 2.31, 28.05], [-3.4, 4.33, 27.49], [-8.31, 2.96, 27.66], [-1.55, 2.16, 26.91], [-6.39, 0.06, 26.95], [-9.77, 1.1, 26.19], [-4.77, 1.25, 26.14], [-7.32, 3.67, 26.25], [-2.36, 3.61, 26.13], [-1.19, 4.72, 25.18], [-6.33, 2.49, 25.25], [-3.41, 3.04, 24.65], [-8.63, 4.36, 25.15], [-0.32, 1.99, 24.28], [-5.16, 0.39, 24.15], [-2.12, 1.26, 23.18], [-6.97, 1.35, 23.28], [-4.43, 3.91, 23.35], [-9.99, 3.76, 24.0], [-1.38, 3.83, 22.56], [-6.24, 3.57, 22.64], [-8.8, 3.86, 22.57]], "largest_force_eV_per_A": 0.066}, "notes_on_the_results": {"warnings": ["Alone, the slab of C has states deep in its gap, as a face that isn't fully reconstructed does. Its bare levels, the dipole and the work may therefore be far from a real surface's, and so may the line-up where the crystals hardly bond.", "BiGaO₃'s bare levels, and so the dipole, are those of its partly filled plane, and may be far from a real surface's. So may the line-up, where the crystals hardly bond.", "The joined cell has rearranged, moving an atom of O in BiGaO₃ by 1.6 Å, and another search could end elsewhere.", "Alone, the slab of BiGaO₃ has rearranged, moving an atom of Bi by 1.3 Å. Its bare levels are that slab's, and the work is measured against it.", "Another arrangement ties with the reported one, so its values could have come first.", "The comparison with measurements was made on an earlier build than this pair's runs, and wasn't repeated on theirs.", "The comparison with measurements had no search of the whole zone, and took every spin–orbit shift from r²SCAN, so it doesn't test how the edges of BiGaO₃ are found here."]}, "run_times": ["structure search with the learned potential PET-MAD and D3 (214 atoms): 731 s on 16 vCPUs (Intel Xeon).", "r²SCAN+rVV10 potentials and edges of a bulk crystal in our DFT code, 2 runs (2 to 20 atoms): 7 s each on 16 vCPUs (AMD EPYC).", "HSE06 band edges of a bulk crystal in our DFT code (2 atoms): 4 s on 16 vCPUs (AMD EPYC).", "HSE06 band edges of a bulk crystal in our DFT code (20 atoms): 26 s on 60 vCPUs (AMD EPYC).", "r²SCAN+rVV10 relaxation of a slab in our DFT code, 3 runs (70 to 214 atoms): 61 to 1,178 s each on 16 vCPUs (Intel Xeon).", "r²SCAN+rVV10 single point of a slab in our DFT code, 3 runs (70 to 214 atoms): 39 to 176 s each on 16 vCPUs (Intel Xeon).", "structure search with the learned potential PET-MAD and D3 (214 atoms): 1,177 s on 16 vCPUs (AMD EPYC).", "r²SCAN+rVV10 single point of a slab in our DFT code, 2 runs (214 atoms): 85 to 117 s each on 16 vCPUs (AMD EPYC).", "r²SCAN+rVV10 single point of a slab in our DFT code, 4 runs (70 to 144 atoms): 33 to 138 s each on 8 vCPUs (AMD EPYC, Intel Xeon).", "potentials and band edges of a bulk crystal in our DFT code, in r²SCAN+rVV10, 2 runs (2 to 20 atoms): 4 to 8 s each on 16 vCPUs (Intel Xeon).", "r²SCAN+rVV10 relaxation of a slab in our DFT code, 3 runs (70 to 214 atoms): 39 to 1,773 s each on 16 vCPUs (AMD EPYC, Intel Xeon).", "HSE06 band edges of C, at listed points and over the zone, in our DFT code (2 atoms): 6 s on 16 vCPUs (AMD EPYC).", "HSE06 band edges of BiGaO₃, at listed points and over the zone, in our DFT code (20 atoms): 25 s on 16 vCPUs (Intel Xeon).", "HSE06 band edges of BiGaO₃ over the zone, without and with spin–orbit coupling, each started from r²SCAN, in our DFT code (20 atoms): 312 s on 16 vCPUs (Intel Xeon)."]}